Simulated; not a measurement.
{"material": "Fm-3m GeTe(100) on P4/nmm BiOI(001)", "family": "junctions of semiconductors and insulators", "design": {"substrate": "BiOI", "film": "GeTe Fm-3m", "fit": 1}, "method": "One abrupt interface between two stoichiometric slabs in vacuum, at 0 K, with the film strained to the substrate. Indices are on the axes of each space group's standard setting. Each crystal was relaxed beforehand in r²SCAN+rVV10 in VASP. The learned potential PET-MAD ranked its faces and endings, and with D3 chose the arrangement, and but for magnetic metals and some other magnets set the film's thinning and inner displacements and each slab's far face, which DFT holds as they are. r²SCAN+rVV10 in our DFT code (PAW, 480 eV, dipole correction) relaxed up to 6 Å on each side of the interface, and the same atoms of each slab alone, for up to three pairs of endings. The values are those of the pair with the highest work of separation less the cost of its two cuts, which is the potential's less what the bare slabs gain in DFT. Band edges are those of the unstrained bulk crystals in HSE06, plus any spin–orbit shift, lined up by the atoms' potentials in each slab's middle, and followed to the interface along any field there. The spin–orbit shifts of BiOI and GeTe are HSE06's own, on that build. They're how far the whole zone's edges move, against the mean potential, when the coupling is turned on.", "check_against_measurements": {"summary": "The valence offsets were compared with published measurements on 103 pairs, whatever face was measured, and the conduction offsets on 40, many of them derived from measured gaps. They were 0.91 and 0.93 eV off (root mean square). Half of the valence offsets were within 0.38 eV, but 19 missed by over 1 eV, and the worst by 3.9 eV. Sorted afterwards, those with a face that is said to be made neutral by a partly filled plane, or with a warning of a field, did no better than predicting no change, and those with a gap of over 6 eV were about 1.2 eV off. The work and the dipole are unchecked. About a fifth of the library was added after this comparison: most of its magnets, ordered alloys and semimetals, every crystal of over 24 atoms, and those with Pr, Nd or a noble gas.", "properties": {"valence offset": {"bar": "missed, with a mean error in a change of 0.92 eV, against a bar of 0.35 and 1.76 for predicting no change", "least_change_taken_as_resolved": "0.95 eV"}, "conduction offset": {"bar": "missed, with a mean error in a change of 0.70 eV, against a bar of 0.35 and 1.42 for predicting no change", "least_change_taken_as_resolved": "0.95 eV"}}}, "known_limit": "Our DFT code often warns that a k-mesh, which is shifted off Γ, lacks the crystal's symmetry. For 107 bulk crystals with that warning, the HSE06 gaps were within 0.1 eV of VASP's. Its effect on the slabs is untested.", "warnings": ["Nothing tests how far the two crystals would react in time, or whether this interface could be grown. Other faces, endings or oxygen contents can give very different values."], "caution": "Some of these results are doubtful; see the notes after them.", "substrate": {"formula": "BiOI", "space_group": "P4/nmm", "lattice_lengths_A": [3.995, 3.995, 9.234], "face": "(001)", "cells_in_the_ending": 1, "outer_planes_before_relaxing": "I, Bi at 1.8 Å", "on_the_relaxed_bare_face": "each element's outermost atom lies at a depth of 0.0 Å for I, 1.9 Å for Bi and 3.1 Å for O", "hse06_gap_eV": 1.89, "r2scan_rvv10_gap_without_spin_orbit_coupling_eV": 1.91, "spin_orbit_coupling_included": true, "bare_ionisation_energy_eV": 6.88, "bare_electron_affinity_eV": 4.99}, "film": {"formula": "GeTe", "space_group": "Fm-3m", "lattice_lengths_A": [5.945, 5.945, 5.945], "face": "(100)", "cells_in_the_ending": 1, "outer_planes_before_relaxing": "GeTe, GeTe at 3.0 Å", "on_the_relaxed_bare_face": "each element's outermost atom lies at a depth of 0.0 Å for Te and 0.4 Å for Ge", "note": "The lattice lengths are the unstrained crystal's, and the bare levels the strained film's.", "hse06_gap_eV": 0.26, "r2scan_rvv10_gap_without_spin_orbit_coupling_eV": 0.12, "spin_orbit_coupling_included": true, "bare_ionisation_energy_eV": 4.13, "bare_electron_affinity_eV": 3.87}, "fit": "1 cell of GeTe(100) on 1 of BiOI(001), with [01-1] along [100], in 16.0 Å² and 28 atoms; the film is strained by −5.0% and −5.0% in the plane and −0.4% along its normal", "values": {"valence_offset_eV": null, "conduction_offset_eV": null, "work_of_separation_J_per_m2": 0.38, "shortest_distance_across_A": 3.53, "interface_dipole_eV": null, "alignment": null}, "standard_errors": {"valence_offset_eV": null, "conduction_offset_eV": null, "interface_dipole_eV": null}, "definitions": {"valence_offset_eV": "The film's valence edge less the substrate's.", "conduction_offset_eV": "The film's conduction edge less the substrate's.", "work_of_separation_J_per_m2": "The energy to part the interface into two relaxed slabs, with the film still strained.", "shortest_distance_across_A": "The shortest distance between an atom of the substrate and one of the film.", "interface_dipole_eV": "How far joining raises the film's levels against the substrate's, from where a common vacuum level puts them.", "standard_errors": "Rough allowances for tied endings, a field in a slab, charge in r²SCAN's bands or a semimetal's gap on the k-mesh. They aren't statistical, and leave out the method's own error."}, "search": ["the learned potential PET-MAD, with D3's dispersion, relaxed 32 placings, and has a work of separation of 0.46 J/m² for this one", "BiOI ends, before relaxing and in one cell of its face, in I, Bi at 1.8 Å", "GeTe ends, before relaxing and in one cell of its face, in GeTe, GeTe at 3.0 Å"], "other_endings": [], "bonding": "shortest distance across 3.53 Å (Ge–I, the film's atom first); contacts within 1.17 times their covalent radii and 0.7 Å of both atoms' shortest: none", "structure": {"cell_A": [[3.995, 0.0, 0.0], [0.0, 3.995, 0.0], [0.0, 0.0, 53.76]], "symbols": "I Bi O O Bi I I Bi O O Bi I Ge Te Ge Te Ge Te Ge Te Ge Te Ge Te Ge Te Ge Te", "substrate_atoms": 12, "positions_from_the_learned_potential_A": [[2.0, 0.0, 7.18], [3.99, 1.99, 9.04], [3.99, 3.99, 10.26], [2.0, 2.0, 10.25], [2.0, 0.0, 11.47], [0.0, 2.0, 13.32], [2.0, 0.0, 16.42], [0.0, 2.0, 18.26], [0.0, 3.99, 19.51], [2.0, 2.0, 19.51], [2.0, 0.0, 20.68], [0.0, 1.99, 22.61], [1.94, 0.05, 46.3], [0.03, 1.98, 46.58], [3.98, 2.0, 43.69], [2.02, 3.97, 43.52], [1.99, 3.99, 40.55], [3.99, 2.0, 40.55], [3.99, 2.0, 37.59], [1.99, 3.99, 37.59], [1.99, 3.99, 34.63], [3.99, 2.0, 34.63], [3.99, 2.0, 31.67], [1.99, 3.99, 31.67], [1.97, 0.0, 28.51], [0.02, 2.0, 28.7], [3.91, 2.0, 25.87], [2.02, 0.01, 25.65]], "relaxed_positions_A": [[2.0, 0.0, 7.18], [3.99, 1.99, 9.04], [3.99, 3.99, 10.26], [2.0, 2.0, 10.25], [2.0, 0.0, 11.47], [0.0, 2.0, 13.32], [2.0, 0.0, 16.42], [0.0, 2.0, 18.26], [0.0, 3.99, 19.48], [2.0, 2.0, 19.48], [2.0, 0.0, 20.7], [0.0, 2.0, 22.53], [1.93, 0.05, 46.42], [0.03, 1.98, 46.7], [3.97, 2.0, 43.81], [2.01, 3.97, 43.64], [1.99, 4.0, 40.67], [3.98, 2.0, 40.67], [3.98, 2.0, 37.71], [1.99, 4.0, 37.71], [1.99, 4.0, 34.75], [3.98, 2.0, 34.75], [3.98, 2.0, 31.79], [1.99, 4.0, 31.79], [1.98, 0.0, 28.6], [-0.02, 2.0, 28.84], [3.99, 2.0, 26.07], [1.99, 0.0, 25.69]], "largest_force_eV_per_A": 0.05}, "notes_on_the_results": {"warnings": ["In the slab of GeTe, the elements' potentials have shifted from the bulk's by amounts that differ by 0.26 eV, and their mean places its edges.", "Spin–orbit coupling may close or invert GeTe's gap, so its edges may be out by a few tenths of an eV.", "The comparison with measurements had no search of the whole zone, and took every spin–orbit shift from r²SCAN, so it doesn't test how the edges of BiOI and GeTe are found here."], "why_null": "Values of valence_offset_eV, conduction_offset_eV, interface_dipole_eV and alignment that aren't known to be sound are left out."}, "run_times": ["structure search with the learned potential PET-MAD and D3 (28 atoms): 100 s on 16 vCPUs (AMD EPYC).", "r²SCAN+rVV10 potentials and edges of a bulk crystal in our DFT code, 2 runs (2 to 6 atoms): 3 to 7 s each on 16 vCPUs (AMD EPYC).", "HSE06 band edges of a bulk crystal in our DFT code, 2 runs (2 to 6 atoms): 5 to 9 s each on 16 vCPUs (AMD EPYC, Intel Xeon).", "r²SCAN+rVV10 relaxation of a slab in our DFT code, 3 runs (12 to 28 atoms): 20 to 102 s each on 16 vCPUs (Intel Xeon).", "r²SCAN+rVV10 single point of a slab in our DFT code, 3 runs (12 to 28 atoms): 12 to 36 s each on 16 vCPUs (Intel Xeon).", "HSE06 band edges of BiOI, at listed points and over the zone, in our DFT code (6 atoms): 17 s on 16 vCPUs (Intel Xeon).", "HSE06 band edges of BiOI over the zone, without and with spin–orbit coupling, each started from r²SCAN, in our DFT code (6 atoms): 41 s on 16 vCPUs (Intel Xeon).", "HSE06 band edges of GeTe, at listed points and over the zone, in our DFT code (2 atoms): 10 s on 16 vCPUs (AMD EPYC).", "HSE06 band edges of GeTe over the zone, without and with spin–orbit coupling, each started from r²SCAN, in our DFT code (2 atoms): 27 s on 16 vCPUs (Intel Xeon)."]}